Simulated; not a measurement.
{"series": "Selective deposition: each precursor on a layer of SiMe₂(NMe₂)₂ [bis(dimethylamino)dimethylsilane] on bare Mo(110)", "what_changes": "the precursor", "about": "These values are gathered from the members' own records, and the series may have further members that aren't given here. A pair of members is compared in the methods that have both. The methods disagree on it if two put it in opposite orders, each by more than any stated margin, and it's otherwise too close to tell if one is within that margin. Signs are counted likewise. A percentage is null where the mean size is within the margin. Agreement between methods doesn't show that they're right.", "quantities": [{"quantity": "the whole precursor's adsorption energy on the full layer, in eV", "methods_and_checks": ["Plane-wave PAW DFT on slabs in the DFT code. Learned potentials proposed the structures, r²SCAN+rVV10 converged them, and any other method is a single point on those. Energies have no zero-point terms. Each member has the fastest of its searched reactions, by transition-state theory at 250 °C and 10 Pa, so the sort can change along the series. A product can fall back until its by-product leaves, or until a further step uses it up, which is assumed to take a second. An H atom that splits off an arriving molecule on a metal is assumed not to return. The layer is one packing in a small periodic cell, on an ideal slab, and a missing molecule repeats in every cell. A real layer has a range of gaps, and boundaries and dirt, and can spread aside to make room. A co-reactant can also change it, as by hydrolysing a silane's remaining ligands. So these numbers don't say whether a real film grows. No barrier in a layer has been checked against a measurement. Forty cases on layers were searched again, from another seed and with twice the effort. In r²SCAN+rVV10, 76 bound states moved by 0.06 eV on average (5% of the binding), and three were lower by 0.2 to 0.9 eV. 126 reactions' tops moved by 0.15 eV (13% of their mean distance from the gas's level): 12 were lower by 0.2 to 1.3 eV, and 14 higher by 0.2 to 1.0. So the fastest rate at 250 °C moved over a hundredfold on 17 of 75 faces. Both searches share their potentials and their rules for sites, and can miss the same path. These are calculated steps on ideal slabs, and no forecast of whether or where a film grows, even where the methods agree. A rule that we built on such steps called 22 of 50 published cases of selective deposition rightly (44%), where always saying “no selectivity” gets 25."], "members": [{"member": "Hf(NMe₂)₄ [tetrakis(dimethylamido)hafnium]", "r²SCAN+rVV10": -0.68, "rev-vdW-DF2": -0.56, "optB88-vdW": -0.86}, {"member": "HfCl₄ [hafnium tetrachloride]", "note": "It binds more strongly beyond a barrier to its entry.", "r²SCAN+rVV10": -0.52, "rev-vdW-DF2": -0.45, "optB88-vdW": -0.64}, {"member": "Mo(CO)₆ [hexacarbonylmolybdenum]", "r²SCAN+rVV10": -0.51, "rev-vdW-DF2": -0.44, "optB88-vdW": -0.66}, {"member": "Mo(C₆H₆)₂ [bis(benzene)molybdenum]", "r²SCAN+rVV10": -0.69, "rev-vdW-DF2": -0.58, "optB88-vdW": -0.81}, {"member": "Mo(NtBu)₂(NMe₂)₂ [bis(tert-butylimido)bis(dimethylamido)molybdenum]", "r²SCAN+rVV10": -0.77, "rev-vdW-DF2": -0.66, "optB88-vdW": -1.02}, {"member": "Mo(PhEt)₂ [bis(ethylbenzene)molybdenum]", "r²SCAN+rVV10": -0.87, "rev-vdW-DF2": -0.73, "optB88-vdW": -1.08}, {"member": "Mo(cht)(CO)₃ [tricarbonyl(cycloheptatriene)molybdenum]", "note": "It binds more strongly beyond a barrier to its entry.", "r²SCAN+rVV10": -0.72, "rev-vdW-DF2": -0.59, "optB88-vdW": -0.84}, {"member": "MoCl₅ [molybdenum pentachloride]", "note": "It's held by a transfer of charge, with no bond, and so this depends on its coverage.", "r²SCAN+rVV10": -2.78, "rev-vdW-DF2": -2.24, "optB88-vdW": -2.51}, {"member": "MoCp₂H₂ [bis(cyclopentadienyl)dihydridomolybdenum]", "r²SCAN+rVV10": -0.72, "rev-vdW-DF2": -0.62, "optB88-vdW": -0.84}, {"member": "MoF₆ [molybdenum hexafluoride]", "note": "It's held by a transfer of charge, with no bond, and so this depends on its coverage.", "r²SCAN+rVV10": -2.65, "rev-vdW-DF2": -2.18, "optB88-vdW": -2.44}, {"member": "MoOCl₄ [tetrachlorooxomolybdenum]", "note": "It's held by a transfer of charge, with no bond, and so this depends on its coverage.", "r²SCAN+rVV10": -3.01, "rev-vdW-DF2": -2.53, "optB88-vdW": -2.8}, {"member": "MoOF₄ [tetrafluorooxomolybdenum]", "r²SCAN+rVV10": -4.01, "rev-vdW-DF2": -3.33, "optB88-vdW": -3.56}, {"member": "MoO₂(acac)₂ [bis(acetylacetonato)dioxomolybdenum]", "note": "It binds more strongly beyond a barrier to its entry. It's held by a transfer of charge, with no bond, and so this depends on its coverage.", "r²SCAN+rVV10": -1.22, "rev-vdW-DF2": -1.04, "optB88-vdW": -1.37}, {"member": "MoO₂Br₂ [dibromodioxomolybdenum]", "note": "It binds more strongly beyond a barrier to its entry. It's held by a transfer of charge, with no bond, and so this depends on its coverage.", "r²SCAN+rVV10": -1.56, "rev-vdW-DF2": -1.24, "optB88-vdW": -1.48}, {"member": "MoO₂Cl₂ [dichlorodioxomolybdenum]", "note": "It's held by a transfer of charge, with no bond, and so this depends on its coverage.", "r²SCAN+rVV10": -1.45, "rev-vdW-DF2": -1.16, "optB88-vdW": -1.39}, {"member": "Ru(EtCp)₂ [bis(ethylcyclopentadienyl)ruthenium]", "r²SCAN+rVV10": -0.79, "rev-vdW-DF2": -0.68, "optB88-vdW": -1.0}, {"member": "Ru(tmm)(CO)₃ [tricarbonyl(trimethylenemethane)ruthenium]", "note": "It binds more strongly beyond a barrier to its entry.", "r²SCAN+rVV10": -0.48, "rev-vdW-DF2": -0.38, "optB88-vdW": -0.6}]}, {"quantity": "the energy of the fastest reaction's top on the full layer, from the reactants, in eV"}, {"quantity": "the whole precursor's adsorption energy on the layer with one molecule missing, in eV", "methods_and_checks": ["Plane-wave PAW DFT on slabs in the DFT code. Learned potentials proposed the structures, r²SCAN+rVV10 converged them, and any other method is a single point on those. Energies have no zero-point terms. Each member has the fastest of its searched reactions, by transition-state theory at 250 °C and 10 Pa, so the sort can change along the series. A product can fall back until its by-product leaves, or until a further step uses it up, which is assumed to take a second. An H atom that splits off an arriving molecule on a metal is assumed not to return. The layer is one packing in a small periodic cell, on an ideal slab, and a missing molecule repeats in every cell. A real layer has a range of gaps, and boundaries and dirt, and can spread aside to make room. A co-reactant can also change it, as by hydrolysing a silane's remaining ligands. So these numbers don't say whether a real film grows. No barrier in a layer has been checked against a measurement. Forty cases on layers were searched again, from another seed and with twice the effort. In r²SCAN+rVV10, 76 bound states moved by 0.06 eV on average (5% of the binding), and three were lower by 0.2 to 0.9 eV. 126 reactions' tops moved by 0.15 eV (13% of their mean distance from the gas's level): 12 were lower by 0.2 to 1.3 eV, and 14 higher by 0.2 to 1.0. So the fastest rate at 250 °C moved over a hundredfold on 17 of 75 faces. Both searches share their potentials and their rules for sites, and can miss the same path. These are calculated steps on ideal slabs, and no forecast of whether or where a film grows, even where the methods agree. A rule that we built on such steps called 22 of 50 published cases of selective deposition rightly (44%), where always saying “no selectivity” gets 25."], "members": [{"member": "Hf(NMe₂)₄ [tetrakis(dimethylamido)hafnium]", "r²SCAN+rVV10": -1.43, "rev-vdW-DF2": -1.05, "optB88-vdW": -1.3}, {"member": "HfCl₄ [hafnium tetrachloride]", "r²SCAN+rVV10": -2.98, "rev-vdW-DF2": -2.64, "optB88-vdW": -2.74}, {"member": "Mo(CO)₆ [hexacarbonylmolybdenum]", "r²SCAN+rVV10": -0.63, "rev-vdW-DF2": -0.51, "optB88-vdW": -0.75}, {"member": "Mo(C₆H₆)₂ [bis(benzene)molybdenum]", "r²SCAN+rVV10": -2.6, "rev-vdW-DF2": -2.35, "optB88-vdW": -2.42}, {"member": "Mo(NtBu)₂(NMe₂)₂ [bis(tert-butylimido)bis(dimethylamido)molybdenum]", "r²SCAN+rVV10": -1.52, "rev-vdW-DF2": -1.11, "optB88-vdW": -1.49}, {"member": "Mo(PhEt)₂ [bis(ethylbenzene)molybdenum]", "r²SCAN+rVV10": -1.88, "optB88-vdW": -2.16}, {"member": "Mo(cht)(CO)₃ [tricarbonyl(cycloheptatriene)molybdenum]", "r²SCAN+rVV10": -5.84, "rev-vdW-DF2": -5.26, "optB88-vdW": -5.15}, {"member": "MoCl₅ [molybdenum pentachloride]", "r²SCAN+rVV10": -6.86, "rev-vdW-DF2": -6.37, "optB88-vdW": -6.38}, {"member": "MoCp₂H₂ [bis(cyclopentadienyl)dihydridomolybdenum]", "r²SCAN+rVV10": -2.19, "rev-vdW-DF2": -1.92, "optB88-vdW": -2.04}, {"member": "MoF₆ [molybdenum hexafluoride]", "r²SCAN+rVV10": -5.05, "rev-vdW-DF2": -4.27, "optB88-vdW": -4.53}, {"member": "MoOCl₄ [tetrachlorooxomolybdenum]", "r²SCAN+rVV10": -6.62, "rev-vdW-DF2": -5.99, "optB88-vdW": -6.03}, {"member": "MoOF₄ [tetrafluorooxomolybdenum]", "r²SCAN+rVV10": -4.54, "rev-vdW-DF2": -3.88, "optB88-vdW": -4.06}, {"member": "MoO₂(acac)₂ [bis(acetylacetonato)dioxomolybdenum]", "r²SCAN+rVV10": -5.74, "rev-vdW-DF2": -5.04, "optB88-vdW": -5.42}, {"member": "MoO₂Br₂ [dibromodioxomolybdenum]", "r²SCAN+rVV10": -5.97, "rev-vdW-DF2": -5.43, "optB88-vdW": -5.55}, {"member": "MoO₂Cl₂ [dichlorodioxomolybdenum]", "note": "No sound bound state of the whole precursor was found, but a pose reacted as DFT relaxed it."}, {"member": "Ru(EtCp)₂ [bis(ethylcyclopentadienyl)ruthenium]", "r²SCAN+rVV10": -2.11, "rev-vdW-DF2": -1.87, "optB88-vdW": -2.05}, {"member": "Ru(tmm)(CO)₃ [tricarbonyl(trimethylenemethane)ruthenium]", "r²SCAN+rVV10": -5.38, "rev-vdW-DF2": -4.83, "optB88-vdW": -4.65}]}, {"quantity": "the energy of the fastest reaction's top on the layer with one molecule missing, from the reactants, in eV"}]}